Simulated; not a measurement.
{"series": "Thermal ALD on Pt(111) with SiH4", "what_changes": "the metal's precursor", "about": "These values are gathered from the members' own records, and the series may have further members that aren't given here. A pair of members is compared in the methods that have both. The methods disagree on it if two put it in opposite orders, each by more than any stated margin, and it's otherwise too close to tell if one is within that margin. Signs are counted likewise. A percentage is null where the mean size is within the margin. Agreement between methods doesn't show that they're right.", "quantities": [{"quantity": "the width of the film's window of self-limited growth up to 400 °C, in K (25 for each temperature in it)", "methods_and_checks": ["Our own mean-field simulations of thermal ALD on one face of the film, every 25 °C from 50 to 650 °C, with rate constants from plane-wave DFT: rev-vdW-DF2's structures and vibrations, and each functional's single points. Doses are 10 Pa of the precursor for 2 s and 100 Pa of each co-reactant for 10 s. optB88-vdW is close kin to rev-vdW-DF2, and RPBE has no dispersion, which can give a molecule a false barrier to landing. The model has only the film's own surface and buries free carbon only where a quantity says so, so it can miss the decomposition that ends a real window. It assumes that by-products never return, so that an uphill cycle can run, that a dose of Si or B limits itself, and that just one layer of a compound film can react in a cycle, and mixes freely. It also assumes that H and a co-reactant's own species don't crowd the precursor's, though in DFT's layers they do. Many windows rest on that, so a note gives rev-vdW-DF2's value with shared crowding where it differs. Each cycle has its own list of steps, whose choice can change a carbon-bearing precursor's growth hundreds of times, and decide whether there is any. A full layer can jam, since a step's products need their whole size in it, which can give a false lack of growth. Growth can be very sensitive to those sizes: making one residue 7% smaller cut one cycle's a hundredfold, and giving fragments that differ only in H their own sizes, in place of one, moved some onsets by over 200 K, in several functionals alike. Growth counts as the film's where it's near its composition, the precursor doesn't go on depositing with its residues, and no one foreign solid stays favoured, with over one atom a nm² of its foreign elements on the face, through all the doses (in unlimited growth, the precursor's) of the last cycle, or of most of the last ones where they swing. One usually is after some dose, so a real film may be impure. Growth doesn't count as self-limited where a longer dose of the precursor, or of a co-reactant with Al or Zn, was found to raise the deposit steeply, to several layers. All four functionals put every checked deposition from a halide, a carbonyl or RuO4 too far uphill, by about half of its enthalpy's mean size, so a lack of growth, or etching, may be false even where they agree. This model missed our pass mark against published processes (70% of each outcome right, and temperatures within 50 K, better than guessing their median and 75% in order). So did an earlier version, whose cases guided its changes. It ran at its own doses, on flat faces, and is fitted to no case, but wasn't built blind to any. Growth counted, self-limited or not, at any temperature that the paper tried, unless one foreign solid stayed favoured. The figures are rev-vdW-DF2's. Its new cases are too few for a pass. Of 6 processes that grew the metal, it grew it in 3, but all of those are just old cases with one more dose. In 6 that grew an oxide or a nitride, it grew no metal, but nothing else either. For 7 precursors, its temperatures of decomposition were a mean 219 K from the published ones (42% of the absolute temperature; +162 K with its sign), or 120 K (23%; +40 K) if their carbon can become graphite, against 85 K for guessing their median. Many of the published ones are only upper bounds, and one is disputed. On the old cases, which are no test of the changes, it grew the metal in 19 of the 24 that did (RPBE in 4, and rev-vdW-DF2 in 2 if every adsorbate crowds every other), and wrongly in 3 of the 11 that didn't. It was off by 78 K (16%; +58 K) in 18 lowest reported temperatures of growth, against 47 K for guessing, and by 267 K (50%; +255 K) in 8 of decomposition, or 126 K (24%; +37 K) with graphite, against 86 K. Temperatures outside 50 to 650 °C count as those ends, and without graphite 9 of the 15 precursors didn't decompose below 650 °C. Most of the processes that grew the metal burn the ligands of Ru, Rh or Ir, and none confirms the model's growth from a chloride, or of a silicide or an aluminide. The model also missed our pass mark on published processes for Co, Cu, Ni, Pt, W and four nitrides, with no silicide or aluminide among them. They were listed beforehand, but the model was then changed after runs on closely related cycles, and a few weren't calculated. In rev-vdW-DF2 it grew the metal in 13 of 15 that did (7 if every adsorbate crowds every other, and 4 in RPBE), though two of those were only a Cu precursor's own decomposition. The count stayed at 13 until more of nitrogen's steps were added, which made it 14, but that came after these results had been seen, so the gain is no test. It grew the metal in just 2 of 12 more that had been set aside as poorer tests. It grew a conducting nitride in 2 of 10 that did, and only from 450 °C. Of 28 that gave an oxide, another nitride or nothing, it wrongly grew the conductor in 11 (4 with that crowding), and nothing in 14. With O₂ or O₃ as the only co-reactant, all 12 processes of Co, Cu, Ni and W really gave oxides, but it gave the metal in 7. It was off by a mean 122 K (23% of the absolute temperature; +89 K with its sign) in 11 lowest reported temperatures of growth, most of all on the nitrides, against 79 K for guessing their median. In 11 temperatures of decomposition, many only bounds and none on Cu or Ni, it was off by 264 K (51%; +264 K), or 135 K (26%; +84 K) with graphite, against 66 K. Those figures count as 650 °C the 2 that didn't grow below that, and the 7 that didn't decompose (1 with graphite)."], "members": [{"member": "Pt(acac)2", "note": "The precursor's carbon has no sink in the model's main runs, so any that stays shuts the face, and limits the growth by assumption. A lack of deposition by the precursor alone, or a window's upper end, is therefore no sign that it's stable. In the other limit, if its carbon can also become graphite with no barrier, which may be too easy, the precursor alone first goes on depositing at 175 °C in rev-vdW-DF2. Only bare C atoms and chains become graphite, so any other fragments can jam the face, and delay that by over 100 K. Near or below the simulated amounts of Si*, DFT's layers rebuild the face or react, so their saturation is unsure, and a real face may go on reacting.", "rev-vdW-DF2": 0.0, "r²SCAN+rVV10": 0.0, "optB88-vdW": 0.0, "RPBE": 0.0}, {"member": "PtF6", "note": "With shared crowding, 0 K. At 325 °C rev-vdW-DF2 favours solid Si after SiH4, by 1.85 eV an atom. The model keeps such atoms on top, for another dose to remove, so a real film may be less pure, or that solid. PtF4 or PtF5 leaves as fast as its vapour pressure in the model allows at 50 to 100 °C in rev-vdW-DF2; 175 and 225 to 250 °C in r²SCAN+rVV10; 125 to 175 °C in optB88-vdW. That rate is an upper bound, and the pressure can be several powers of ten off, so any etching, onset or end of growth there is unsure. At 50 °C in rev-vdW-DF2, where no growth is given, Pt starts to deposit within 200 more cycles, though perhaps not as the pure film. A functional was run so long at one temperature at most, so growth may start late at others too. At 200 °C in r²SCAN+rVV10 the cycles don't settle, but swing, and their mean is given. Such swings need the model's uniform layer, and may not be real. Up to 400 °C the film is etched as PtF4 in only some functionals (150 and 200 to 400 °C in RPBE), so that may be their error. At 150 °C that gas's vapour pressure is about 1e-1 Pa in rev-vdW-DF2, 1e-7 Pa in r²SCAN+rVV10, 1e-4 Pa in optB88-vdW and 1e12 Pa in RPBE. Near or below the simulated amounts of Si*, DFT's layers rebuild the face or react, so their saturation is unsure, and a real face may go on reacting.", "rev-vdW-DF2": 200.0, "r²SCAN+rVV10": 200.0, "optB88-vdW": 275.0, "RPBE": 0.0}], "agreement": {"margin": 25.0, "all methods but RPBE": {"on_each_member's_sign": {"agree": 1, "disagree": 0, "too_close_to_tell": 1}, "on_each_pair's_order": {"agree": 1, "disagree": 0}}, "all methods": {"on_each_member's_sign": {"agree": 0, "disagree": 0, "too_close_to_tell": 2}, "on_each_pair's_order": {"agree": 0, "disagree": 0, "too_close_to_tell": 1}}, "r²SCAN+rVV10 against rev-vdW-DF2": {"on_each_member's_sign": {"agree": 1, "disagree": 0, "too_close_to_tell": 1}, "on_each_pair's_order": {"agree": 1, "disagree": 0}, "mean_difference": 0.0, "mean_absolute_difference_as_percent_of_the_mean_size": 0.0, "mean_absolute_difference_in_changes_between_members_as_percent_of_their_mean_size": 0.0}, "optB88-vdW against rev-vdW-DF2": {"on_each_member's_sign": {"agree": 1, "disagree": 0, "too_close_to_tell": 1}, "on_each_pair's_order": {"agree": 1, "disagree": 0}, "mean_difference": 37.5, "mean_absolute_difference_as_percent_of_the_mean_size": 37.5, "mean_absolute_difference_in_changes_between_members_as_percent_of_their_mean_size": 37.5}, "RPBE against rev-vdW-DF2": {"on_each_member's_sign": {"agree": 0, "disagree": 0, "too_close_to_tell": 2}, "on_each_pair's_order": {"agree": 0, "disagree": 0, "too_close_to_tell": 1}, "mean_difference": -100.0, "mean_absolute_difference_as_percent_of_the_mean_size": 100.0, "mean_absolute_difference_in_changes_between_members_as_percent_of_their_mean_size": 100.0}}}]}